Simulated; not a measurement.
{"formula": "Ca5CrN5", "space_group": "Pbcm", "property": "Bader charges", "method": {"name": "r²SCAN, with Bader's analysis of the density", "program": "our DFT code", "known_error": "In our tests on over 100 crystals, our DFT code's and VASP's mean charges of an element differed by 0.01 e in the median, and by about 0.3 e at most, in perchlorates, where our DFT code's match a calculation with all the electrons."}, "notes": ["Sites are numbered by element in the order of the structure's list, and are given only where an element's atoms differ by 0.05 e or more.", "A Bader charge is not an oxidation state: in a salt it's usually smaller, and in an alloy it also counts how the atoms share the space.", "Our own script averages the atoms' charges, and gives any maximum of the density on a bond between two like atoms of a non-metal or metalloid to those atoms.", "The remaining notes are on the crystal's structure and ground state.", "r²SCAN can choose the wrong magnetic order, or give one to a crystal that really has none."], "caution": "The crystal's structure or ground state is in some doubt; see the notes after the results.", "structure": {"cell": {"a": 5.999, "b": 16.515, "c": 6.717}, "sites": [["Ca", "4c", 0.0432, 0.25, 0], ["Ca", "4d", 0.1842, 0.0805, 0.25], ["Ca", "4d", 0.4924, 0.7375, 0.25], ["Ca", "8e", 0.2972, 0.5769, 0.007], ["Cr", "4d", 0.2841, 0.4066, 0.25], ["N", "4d", 0.005, 0.4407, 0.25], ["N", "4d", 0.1382, 0.6736, 0.25], ["N", "4d", 0.4774, 0.4879, 0.25], ["N", "8e", 0.3576, 0.1542, 0.5304]], "relaxed_in": "r²SCAN", "starting_structure": "a guess, made by putting other elements into another crystal's structure, and relaxing or resizing it with learned potentials"}, "values": {"mean_charges_e": {"Ca": 1.42, "Cr": 1.67, "N": -1.76}, "charges_of_unlike_sites_e": {"N1": -1.67, "N2": -2.04, "N3": -1.63, "N4": -1.72}, "mean_basin_volumes_Å3": {"Ca": 13.1, "Cr": 8.5, "N": 18.5}}, "ground_state": {"method": "r²SCAN", "program": "our DFT code", "energy_above_hull_meV_per_atom": 9, "magnetic_order": "antiferromagnetic", "kind_of_order_is_decided_in_this_method": false}, "notes_on_the_results": {"notes": ["The remaining notes are on the crystal's structure and ground state.", "The magnetic order is undecided, since the lowest states are too close to rank with confidence.", "Calculated moments can open a gap as narrow as this crystal's in one that is really a metal, as r²SCAN's do in TaSe₂, though a real gap may also be wider."]}, "run_times": {"this_property": ["Our DFT code, r²SCAN single point with Bader charges (44 atoms, 144 k-points, spin-polarised): 4.8 min on 16 vCPUs (AMD EPYC)."]}}